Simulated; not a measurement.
{"property": "segregation of a dopant, solute or vacancy to a planar fault", "host": "C", "host_structure": "diamond-cubic", "fault": "intrinsic stacking fault on (1 1 1)", "guest": "O on a site of C, neutral", "series": ["Guests on sites of C at the intrinsic stacking fault on (1 1 1) in diamond-cubic C"], "definition": "A segregation energy is that of the cell with the guest at a site, less that with it at the reference, 10.6 Å from the fault's middle. A negative one means that the fault binds the guest. The record is for this charge alone, which needn't be the stable one.", "method": "r²SCAN, with plane waves and PAW, in a fixed periodic cell of 264 sites, in which the faults lie 23 Å apart and the guest 8.7 Å from its images. The learned potential PET-MAD, which knows no charge, relaxed 24 starts, with the guest or its neighbours pushed off each site. r²SCAN relaxed every atom, from each ideal site, and from six pushes of the guest or a neighbour, shaken and without symmetry. The plane waves faded out smoothly about a cutoff of 540 eV, with Gaussian smearing of 0.01 eV, and energies are taken to zero width. The k-mesh was 3×3×1, shifted off Γ. The DFT code's search for lower electronic states ran on each final structure, and included magnetic ones. HSE06 and PBEsol repeated the main sites as single points on r²SCAN's structures, at 510 and 510 eV. The structures were scaled by 0.998 for PBEsol, which brings the pure host to that functional's own volume. There is no spin–orbit coupling, and no vibration or temperature. Neighbours are listed out to 1.88 Å, or to 1.22 times the nearest one's distance if that is more.", "known_errors": "No segregation energy has been checked against a measurement. Wider or longer cells moved ten guests' energies by 0.003 eV (3%) on average, and at most by 0.019. A search with about three times the starts, and harder shakes, changed one of 32 cases drawn at random by over 0.01 eV: an interstitial H, by 0.08. None of those guests had a lone pair.", "doubts": ["Some of these results are doubtful; see the notes after them."], "segregation_energy_on_the_site_nearest_the_fault's_middle_eV": {"r2SCAN": -0.33, "HSE06": -0.331, "PBEsol": -0.266}, "agreement": "The methods agree on the sign. They span 0.065, or 21% of their mean size.", "sites": [{"height_ang": -0.26, "segregation_energy_eV": {"r2SCAN": -0.33, "HSE06": -0.331, "PBEsol": -0.266}, "r2SCAN": {"without_the_guest": {"stacking": "hexagonal", "neighbours_ang": "3 C at 1.544, 1 C at 1.564", "bader_charge_e": 0.0}, "neighbours_ang": "2 C at 1.427", "move_off_the_site_ang": 0.33, "bader_charge_e": -1.07, "moment_muB": 0.0, "gap_on_a_mesh_that_misses_the_band_edges_eV": 2.25}}, {"height_ang": -1.82, "segregation_energy_eV": {"r2SCAN": -0.061, "HSE06": -0.067, "PBEsol": -0.019}, "r2SCAN": {"without_the_guest": {"stacking": "hexagonal", "neighbours_ang": "3 C at 1.543, 1 C at 1.564", "bader_charge_e": -0.01}, "neighbours_ang": "1 C at 1.417, 1 C at 1.424", "move_off_the_site_ang": 0.35, "bader_charge_e": -1.09, "moment_muB": 0.0, "gap_on_a_mesh_that_misses_the_band_edges_eV": 2.28}}, {"height_ang": -2.34, "segregation_energy_eV": {"r2SCAN": -0.242}, "r2SCAN": {"without_the_guest": {"stacking": "cubic", "neighbours_ang": "4 C at 1.542", "bader_charge_e": 0.01}, "neighbours_ang": "2 C at 1.425", "move_off_the_site_ang": 0.31, "bader_charge_e": -1.07, "moment_muB": 0.0, "gap_on_a_mesh_that_misses_the_band_edges_eV": 2.24}}, {"height_ang": -3.88, "segregation_energy_eV": {"r2SCAN": 0.03}, "r2SCAN": {"without_the_guest": {"stacking": "cubic", "neighbours_ang": "4 C at 1.541", "bader_charge_e": 0.0}, "neighbours_ang": "1 C at 1.416, 1 C at 1.422", "move_off_the_site_ang": 0.33, "bader_charge_e": -1.08, "moment_muB": -0.0, "gap_on_a_mesh_that_misses_the_band_edges_eV": 2.25}}, {"height_ang": -10.05, "segregation_energy_eV": {"r2SCAN": 0.0}, "r2SCAN": {"without_the_guest": {"stacking": "cubic", "neighbours_ang": "4 C at 1.541", "bader_charge_e": 0.0}, "neighbours_ang": "2 C at 1.421", "move_off_the_site_ang": 0.33, "bader_charge_e": -1.08, "moment_muB": 0.0, "gap_on_a_mesh_that_misses_the_band_edges_eV": 2.23}}, {"height_ang": 10.56, "role": "the reference", "stands_at_eV": 0.0, "r2SCAN": {"without_the_guest": {"stacking": "cubic", "neighbours_ang": "4 C at 1.541", "bader_charge_e": 0.0}, "neighbours_ang": "2 C at 1.421", "move_off_the_site_ang": 0.33, "bader_charge_e": -1.08, "moment_muB": 0.0, "gap_on_a_mesh_that_misses_the_band_edges_eV": 2.23}}], "change_in_the_fault's_energy_for_each_percent_of_those_sites_mJ_per_m2": {"about": "It's an estimate for dilute guests spread at random, with no segregation. One part sums the energies on the 8 atomic planes of C nearest the fault, and is uncertain by about 1.2, from the reference alone. The other is from the fault's own stress, as each per cent changes the lattice by +0.252%, taken as alike along all axes.", "r2SCAN": -20.6, "its_parts": {"from_the_sites": -35.2, "from_the_lattice": 14.6}}, "relaxation_volume_at_the_reference_from_the_cell's_pressure_r2SCAN_ang3": 4.3, "clean_fault_r2SCAN": {"energy_mJ_per_m2": 296, "expansion_along_the_normal_ang": 0.057, "volume_for_each_site_ang3": 5.65}, "perfect_crystal_r2SCAN": {"space_group": "Fd-3m (227)", "unstrained_cell_to_which_the_indices_refer": {"a_ang": 3.56, "b_ang": 3.56, "c_ang": 3.56, "alpha": 90.0, "beta": 90.0, "gamma": 90.0}, "bulk_modulus_at_fixed_shape_and_sites_GPa": 452, "unstrained_gap_eV": 4.36}, "structures_r2SCAN": {"about": "The atoms are those nearest the guest, in Å from it, with z along the fault's normal.", "cell_ang": [[7.551, -4.36, 0.0], [0.0, 8.72, 0.0], [0.0, 0.0, 22.665]], "at_a_height_of_-0.26_ang": ["O 0.000 0.000 0.000", "C 0.000 0.171 -1.416", "C 0.000 -1.272 0.650", "C 1.501 1.136 0.830", "C -1.501 1.136 0.830", "C 0.000 -1.244 -1.926", "C -1.267 -1.951 0.183", "C 1.266 -1.951 0.183", "C 1.259 0.960 -1.865", "C -1.260 0.960 -1.865", "C 0.000 -1.168 2.241", "C 2.545 0.280 0.215", "C -2.546 0.280 0.215", "C -1.266 -1.948 -1.379", "C 1.266 -1.947 -1.379", "C 0.000 0.282 2.760", "C 1.276 2.456 0.215", "C -1.277 2.456 0.215", "C 1.291 1.022 2.288", "C -1.292 1.022 2.288"], "at_the_reference": ["O 0.000 0.000 0.000", "C 0.000 0.169 1.410", "C 0.000 -1.268 -0.644", "C 1.476 1.132 -0.810", "C -1.476 1.132 -0.810", "C -1.270 -1.944 -0.181", "C 1.269 -1.944 -0.181", "C -1.273 -0.495 1.889", "C 1.273 -0.495 1.889", "C 0.000 1.680 1.824", "C 0.000 -1.151 -2.212", "C 2.536 0.285 -0.208", "C -2.536 0.285 -0.208", "C -1.267 -1.943 1.362", "C 1.267 -1.943 1.362", "C 1.278 2.460 -0.213", "C -1.278 2.460 -0.213", "C 1.279 1.023 -2.265", "C -1.279 1.023 -2.265"]}, "notes_on_the_results": {"doubts": ["Though O has no moment, these aren't closed shells, as two carbon atoms beside it carry opposite moments of about 0.5 μB."]}, "run_times": ["r²SCAN relaxation of the perfect crystal, in the DFT code (2 atoms): 6 s on 8 vCPUs (AMD EPYC).", "r²SCAN relaxation of a fault, with single points of it and of the perfect crystal, in the DFT code (22 atoms): 22 s on 16 vCPUs (AMD EPYC).", "a search of a guest's sites and forms on the learned potential PET-MAD (264 atoms): 376 s on 16 vCPUs (AMD EPYC).", "r²SCAN runs of the wide cell without a guest, in the DFT code, 2 runs (264 atoms): 13 to 57 s each on 16 vCPUs (AMD EPYC).", "r²SCAN relaxation and single point of a guest at one site, in the DFT code, 42 runs (264 atoms): 716 to 2,568 s each on 16 vCPUs (AMD EPYC, AMD EPYC 9755, Intel Xeon 6975P-C).", "HSE06 single points on r²SCAN's structures, in the DFT code (264 atoms): 61 s on one H100.", "PBEsol search for the perfect crystal's volume, in the DFT code (2 atoms): 3 s on 8 vCPUs (AMD EPYC).", "PBEsol single points on r²SCAN's structures, in the DFT code, 3 runs (264 atoms): 211 to 289 s each on 16 vCPUs (AMD EPYC 9755)."]}